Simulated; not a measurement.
{"formula": "Y5Ru3Ga2", "space_group": "I2_13", "property": "orbital make-up of the electronic states", "method": {"name": "r²SCAN, with Löwdin's projections of the states", "program": "our DFT code", "known_error": "In our tests on 61 crystals, our DFT code and VASP agreed within 0.05 eV on a centre and 1 point on a share nine times in ten, but another choice of orbitals often changes a share by 10 to 60% of itself, and typically moves a centre by 0.1 eV, or by 0.3 for an early metal's d and 0.7 for a metal's p."}, "notes": ["Our DFT code projects the states on free atoms' orbitals, made orthogonal by Löwdin's method, and our own script averages over energy, so counts and shares are approximate.", "A shell's centre is the mean energy of the middle 80% of its filled states, over all its element's atoms, and its marks are the means around their 10% and 90% points. Its count includes its share of the bonds, so a formally empty shell has one too.", "Energies are from the Fermi level, and states are counted down to −12 eV, or −17 for Y 4d, Ga 4s and Ga 4p. A shell may have gaps between its marks, so its centre is a mean and needn't be a level. Weight in a distant band can pull a mark far out, and the centre too.", "Densities of states are of both spins, and are converged to about 5%, except beside narrow peaks and in dips. Those at the Fermi level are averaged over about 0.1 eV, so beside a steep edge they take in its tail.", "The rest of the states lies in shells that aren't named, such as most elements' outer s, or in no orbital, as between the atoms. Most metals' empty p shells aren't projected on, so their neighbours' counts and shares take in part of that weight.", "The d shell of Y is wide enough to take in part of the neighbours' states, so its weight in the filled states and at the Fermi level can be too high."], "values": {"filled_shells": {"Y 4d": {"electrons_per_atom": 2.0, "centre_eV": -1.89, "lower_mark_eV": -4.0, "upper_mark_eV": -0.4}, "Ru 4d": {"electrons_per_atom": 7.6, "centre_eV": -1.88, "lower_mark_eV": -3.0, "upper_mark_eV": -1.0}, "Ga 4s": {"electrons_per_atom": 1.2, "centre_eV": -6.75, "lower_mark_eV": -7.4, "upper_mark_eV": -3.9}, "Ga 4p": {"electrons_per_atom": 2.2, "centre_eV": -2.48, "lower_mark_eV": -3.7, "upper_mark_eV": -0.4}}, "states_at_the_fermi_level_per_eV_per_atom": 0.57, "mean_states_per_eV_per_atom_in_ranges_from_the_fermi_level": {"−1.5 to 0 eV": 0.9, "−0.3 to 0 eV": 0.59, "0 to 0.3 eV": 0.43, "0 to 1.5 eV": 0.64}, "shares_at_the_fermi_level_percent": {"Y 4d": 41, "Ru 4d": 23, "Ga 4p": 18, "Ga 4s": 2, "the rest": 16}, "states_at_the_fermi_level_per_eV_per_atom_of_its_element": {"Y 4d": 0.47, "Ru 4d": 0.43, "Ga 4s": 0.044, "Ga 4p": 0.51}}, "structure": {"cell": {"a": 9.581}, "sites": [["Y", "8a", 0.1083, 0.1083, 0.1083], ["Y", "12b", 0.4334, 0, 0.25], ["Ru", "12b", 0.8716, 0, 0.25], ["Ga", "8a", 0.2922, 0.2922, 0.2922]], "relaxed_in": "r²SCAN", "starting_structure": "a guess, made by putting other elements into another crystal's structure, and relaxing or resizing it with learned potentials"}, "ground_state": {"method": "r²SCAN", "program": "our DFT code", "energy_above_hull_meV_per_atom": 0, "magnetic_order": "none"}, "notes_on_the_results": {"notes": ["Within 1.5 eV of the Fermi level the density of states, per eV and atom and averaged over about 0.1 eV, is highest (2.17) at −1.40 eV. It stays above half of that from −2.43 to −1.18 eV, which reaches beyond those 1.5 eV. Within 1.5 eV of the Fermi level it is lowest (0.35) at +0.20 eV."]}, "run_times": {"this_property": ["Our DFT code, r²SCAN single point with density of states (20 atoms, 6×6×6 k-mesh, 10×10×10 k-mesh for the density of states): 65 s on 16 vCPUs (AMD EPYC)."]}}